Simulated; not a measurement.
{"property": "local vibrational modes of a defect", "host": "4H-SiC", "formula": "SiC", "defect": "S on a site of Si", "symbol": "S_Si", "charge": "-2", "space_group_of_the_host": "P6_3mc", "series": ["Local modes of an atom on a site of Si in 4H-SiC", "Local modes of S_Si in 4H-SiC, by charge", "Local modes of S_Si(-2) across hosts"], "method": "Every value is calculated by DFT, and not measured, in the plane-wave PAW program VASP 6.6.1, and is in the meta-GGA r²SCAN unless it's under another method's name. The cell has 96 sites, on the lattice of r²SCAN in our DFT code, with one mean-value k-point, a cutoff of 500 eV and the PAW files C_GW_new, S_GW and Si. Its charge has a uniform background, and its forces no correction for that. Each run began with a rough one in PBEsol, from neutral atoms, whose mismatch in charge can set off a BRMIX warning there. The form and spin that it starts from were the lowest at this charge in HSE06, in a search of many sites, shapes and spins in our DFT code, in which this charge is stable for some Fermi levels. That leaves out states whose carrier spreads into the host's bands. Such a search misses a lower form in about 4% of cases. r²SCAN relaxed that start, and moved the light atom (S#1) by ±0.02 Å along three axes. The other force constants began as the perfect supercell's in r²SCAN, with guessed springs for new bonds. Those that a local mode needs were then calculated, by further moves along it, until at least 95% of it lay along calculated moves. That analysis is by our own code. To compare methods, the screened hybrid HSE06 and the GGAs PBEsol and RPBE were each set to relax the defect in that cell, and to move one light atom there along its stiffest axis. All keep that one lattice. Each method's own would change its values. There is no dispersion term, spin–orbit coupling, temperature or zero-point expansion of the lattice.", "lab_check": "For modes of heavier atoms, r²SCAN passed a check against 45 measured lines in semiconductors, with none in an oxide. It found no mode for one. Its harmonic values of the rest were 2.0% off on average and 9% at worst, and its changes between defects in one host were 8% off, with the right sign in 269 of the 270 that were over 3%. HSE06 was about 2% off, and PBEsol and RPBE 3 to 4% too low. Over both H and heavier atoms, 45 isotope shifts were 4.6% off. Most of the measured lines were read in abstracts, reviews and tables, and no mode in a gap of the host's bands was among them.", "known_error": "In 95 defects in oxides, nitrides and other crystals with wide gaps, a cell of about twice this size changed local modes by 0.5% on average and 2.6% at most, but for one that relaxed otherwise. A 2×2×2 k-mesh changed those of about 120 defects by 0.2% on average and 3% at most. Harder PAW files at 950 eV changed 115 defects' modes by 0.5% on average and 7% at most. Moving every atom changed three defects' by at most 0.2%. A mode near a band's edge can count as local in one cell and not in another, and one can be missed if it's weakly localised, above all in a gap, or if it lies mostly on a displaced neighbour. Under 1,000 cm⁻¹ HSE06's values, which come from its forces, are now and then rough. ", "definitions": "A local mode here lies outside the perfect crystal's phonon bands (over 1% above their top, or in a gap and 2.5% clear of them), and has at least 30% of its kinetic energy on the light atoms and their neighbours. The defect's other atoms may have modes of their own, which are given apart, and only where they were calculated and lie over 2% above the bands. The point group is that of the atoms within about 3 Å of the defect, to 0.05 Å. Modes that it makes degenerate are given as one, at their mean, since the cell's shape and its k-points can split them, and can lower the point group too. Wavenumbers are harmonic unless they're called anharmonic, and are for each element's commonest isotope. Whether a mode shows in infrared absorption or Raman scattering isn't calculated. A light atom's force constants and own wavenumbers are with every other atom held, along its three principal axes, and aren't lines of a spectrum. Its quartiles are those of the wavenumbers among which its kinetic energy along that axis is shared once all atoms move. Inside the host's bands these are rough, since they rest mostly on the perfect crystal's force constants, and are no sharp lines. A small v is a vacancy.", "notes": ["In the search this charge was stable over less than 0.15 eV of Fermi levels in HSE06 and not stable in r²SCAN, so it may not occur in equilibrium."], "structure_in_r²SCAN": {"shape": "One S lies 0.55 Å from a 4-fold site of Si, with 3 C at 1.86 to 2.33 Å.", "point_group": "C1", "atoms_Å": {"S#1": "0.000 0.000 0.000", "C#2": "-1.185 1.158 -0.844", "C#3": "0.406 0.257 1.797"}, "largest_force_left_eV/Å": 0.005}, "electrons_in_r²SCAN": {"net_spin_μB": 0, "least_gap_within_one_spin_at_the_k_point_eV": 1.16, "energies_of_other_net_spins_above_it_unrelaxed_eV": {"2 μB": 1.08}}, "top_of_the_host's_phonon_bands_in_r²SCAN": "956 cm⁻¹, from the force constants of a perfect cell of 160 sites. Those lack the long-range field of the longest longitudinal optical waves, which may lie higher, or in a gap. Without that field a gap among the optical bands can also close, and a mode in it then isn't listed.", "local_modes": "In r²SCAN none was found about S#1, whose motion is shared among the host's own modes, or only weakly localised.", "light_atoms_in_r²SCAN": [{"atom": "S#1", "neighbours_Å": {"C#2": 1.859, "C#3": 1.86}, "angle_between_them_°": 119, "principal_axes": [{"axis": "0.48 -0.44 0.76", "force_constant_eV/Å²": 16.2, "own_wavenumber_cm⁻¹": 371, "quartiles_cm⁻¹": [220, 290, 420]}, {"axis": "-0.44 0.63 0.64", "force_constant_eV/Å²": 15.2, "own_wavenumber_cm⁻¹": 360, "quartiles_cm⁻¹": [250, 280, 380]}, {"axis": "0.76 0.64 -0.11", "force_constant_eV/Å²": 13.2, "own_wavenumber_cm⁻¹": 335, "quartiles_cm⁻¹": [270, 310, 360]}]}], "own_wavenumber_of_S#1_along_its_stiffest_axis": {"by_method_cm⁻¹": {"r²SCAN": 371, "HSE06": 413, "PBEsol": 342, "RPBE": 344}, "methods'_range_as_%_of_their_mean": 19.3}, "bonds_by_method_Å": {"mean from S#1 to C#2 and C#3": {"r²SCAN": 1.86, "HSE06": 1.832, "PBEsol": 1.895, "RPBE": 1.896}}, "host_crystal": {"primitive_cell_Å": ["3.0779 0.0000 0.0000", "-1.5390 2.6655 0.0000", "0.0000 0.0000 10.0772"], "supercell_matrices": {"96 sites": [[4, 2, 0], [-2, 2, 0], [1, 2, 1]]}}, "run_times": ["r²SCAN relaxation, force constants and local modes, in VASP, in the small cell (96 atoms): 776 s on 16 vCPUs (Intel Xeon).", "HSE06 relaxation and displacements, in VASP, in the small cell (96 atoms): 702 s on 32 vCPUs (Intel Xeon).", "PBEsol relaxation and displacements, in VASP, in the small cell (96 atoms): 223 s on 16 vCPUs (AMD EPYC).", "RPBE relaxation and displacements, in VASP, in the small cell (96 atoms): 232 s on 16 vCPUs (AMD EPYC).", "r²SCAN single point at another spin, in VASP, in the small cell (96 atoms): 142 s on 16 vCPUs (AMD EPYC)."]}